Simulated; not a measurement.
{"formula": "Cs2Ce(AsO4)2", "space_group": "I4_1/amd", "property": "effective masses", "method": {"name": "r²SCAN without spin–orbit coupling or phonons, as the bare bands' conductivity masses, averaged over each edge's carriers at 300 K", "program": "The DFT code and BoltzTraP2 26.3.1"}, "notes": ["A carrier's mass is the harmonic mean over directions.", "The distance to the next band is the least at one k-point, among the states within 0.1 eV of the edge.", "Values are capped at 50 mₑ. A heavier mass is only rough, and the interpolation's noise can make it far too light.", "Coordinates of k are in the reciprocal axes of the conventional cell.", "The remaining notes are on the crystal's structure and ground state.", "The gap in r²SCAN is typically 20 to 30% too narrow, by our tests."], "caution": "Some of these results are doubtful; see the notes after them.", "structure": {"origin_choice": 2, "cell": {"a": 7.29, "c": 18.385}, "sites": [["Cs", "8c", 0, 0, 0], ["Ce", "4b", 0, 0.25, 0.375], ["As", "8e", 0, 0.25, 0.2008], ["O", "16h", 0, 0.0638, 0.6041], ["O", "16h", 0, 0.0719, 0.2594]], "relaxed_in": "r²SCAN", "starting_structure": "a guess, made by putting other elements into another crystal's structure, and relaxing or resizing it with learned potentials"}, "values": {"electron_mass_mₑ": "over 50", "electron_masses_by_direction_mₑ": {"in the ab plane": "over 50", "along c": "over 50"}, "electron_density_of_states_mass_mₑ": "over 50", "conduction_bottom_at": "zone-boundary point k = (0.5, 0.5, 0)", "distance_to_the_next_conduction_band_eV": 0.0, "hole_mass_mₑ": 3.1, "hole_masses_by_direction_mₑ": {"in the ab plane": 2.1, "along c": 22}, "hole_density_of_states_mass_mₑ": 7.5, "effective_density_of_valence_states_at_300_K_per_cm3": 5.2e+20, "valence_top_at": "zone-boundary point k = (0.5, 0, 0.5)", "distance_to_the_next_valence_band_eV": 0.0}, "ground_state": {"method": "r²SCAN", "program": "dft", "energy_above_hull_meV_per_atom": 0, "magnetic_order": "none"}, "notes_on_the_results": {"notes": ["The conduction band comes within 0.02 eV of its bottom at the zone-boundary point k = (0.5, 0, 0.5) too.", "Electrons, whose edge lies at the zone-boundary point k = (0.5, 0.5, 0): 95 mₑ in the ab plane and 1000 along c, with a harmonic mean of 140. Their band comes within 0.02 eV of that edge at the zone-boundary point k = (0.5, 0, 0.5), where the gap counts as direct. Their density-of-states mass, with all bands and valleys, is 50 mₑ. Two bands meet at the edge, to within 5 meV.", "With spin–orbit coupling the conduction bottom is at Γ, so the electrons' masses may differ from these.", "The gap of these bands, 1.76 eV, is well under HSE06's with spin–orbit coupling, 2.93, so their edges may be other states than the real ones, or have other shapes.", "The conduction band may be cerium's 4f, which r²SCAN misplaces."], "on_the_method": {"known_error": "We have no test on bands as narrow as its electrons' and holes', whose masses depend strongly on the functional, and whose real carriers often hop as small polarons."}}, "run_times": {"this_property": ["r²SCAN single point with band energies, 5 runs (26 atoms, 32 k-points): from 14 s (bands at 20 k-points) to 2.4 min (bands at 320 k-points) on 16 vCPUs (Intel Xeon), summing to 5.3 min.", "r²SCAN single point with band energies, 2 runs (26 atoms, 32 k-points): 21 s (bands at 1 k-point) and 33 s (bands at 12 k-points) on 4 vCPUs (Intel Xeon).", "BoltzTraP2, band interpolation and Boltzmann transport (26 atoms, 21 bands, 230 irreducible k-points): 12 s on 4 vCPUs (AMD EPYC).", "Together these used 89 vCPU-minutes."]}}